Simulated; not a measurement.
{"material": "amorphous Ge₃₅Sb₇Te₅₈", "family": "chalcogenide glasses", "design": {"Ge": 35, "As": 0, "Sb": 7, "Si": 0, "Ga": 0, "chalcogens": {"Te": 100}}, "nominal_atomic_percent": {"Ge": 35, "Sb": 7, "Te": 58.0}, "method": "One small cell of this glass, which a learned potential quenched from the melt. r²SCAN-D3 in the DFT code relaxed the atoms without spin, in a cell whose volume the potential had set, and HSE06 was run on the result. A gap lies between a cell's highest filled and lowest empty levels at Γ. The gap without tail states leaves about four orbitals per hundred atoms out of each band. The formation energy is from the elements' crystals, with no correction. The quench is many orders of magnitude faster than any real melt's, and the glass has no hydrogen or pores, so a deposited film may be denser or lighter. This composition may crystallise or unmix when it is really melted. In tests r²SCAN-D3 lowered the potential's resting cells by 20 to 75 meV/atom, so the potential's structures are approximate.", "check_against_measurements": "None of these values has been checked against measurements.", "atoms_in_the_cell": {"Ge": 29, "Sb": 6, "Te": 48}, "shows_crystalline_order": false, "formation_energy_ev_per_atom": 0.042, "r2scan_gap_ev": 0.235, "r2scan_gap_without_tail_states_ev": 0.662, "hse06_gap_ev": 0.4, "hse06_gap_without_tail_states_ev": 0.86, "relaxation": {"converged": true, "steps": 9, "energy_change_ev": -1.659, "largest_force_left_ev_per_angstrom": 0.063}, "structure_from_the_learned_potential": {"cubic_cell_side_angstrom": 13.841, "positions_angstrom": {"Ge": [[10.519, 10.454, 11.456], [10.377, 6.35, 4.619], [9.385, 13.345, 8.255], [3.084, 7.359, 10.762], [13.193, 4.902, 2.276], [6.435, 2.914, 9.478], [0.746, 8.957, 13.388], [10.414, 11.833, 6.454], [6.915, 3.746, 13.7], [7.067, 6.613, 10.901], [12.721, 12.349, 0.149], [13.648, 8.742, 8.9], [0.725, 1.795, 13.642], [3.694, 5.825, 0.783], [3.753, 0.257, 2.096], [3.291, 0.143, 6.016], [6.328, 9.582, 11.565], [6.13, 13.259, 8.243], [10.437, 0.977, 9.912], [10.254, 7.352, 8.334], [0.361, 4.808, 11.252], [0.085, 12.029, 6.587], [7.554, 7.358, 0.9], [9.529, 8.652, 4.891], [3.186, 10.701, 8.228], [0.369, 1.495, 3.96], [9.815, 11.288, 2.553], [2.805, 7.388, 2.61], [10.236, 1.1, 0.133]], "Sb": [[6.951, 6.23, 6.679], [3.161, 6.994, 6.574], [6.441, 13.82, 12.235], [3.801, 3.755, 4.43], [5.121, 11.66, 1.539], [10.024, 1.393, 4.19]], "Te": [[5.29, 1.364, 4.074], [7.516, 13.088, 1.025], [12.234, 11.166, 8.605], [12.03, 0.229, 6.149], [8.578, 5.308, 8.875], [0.949, 6.343, 4.105], [4.716, 7.962, 4.373], [5.101, 11.662, 6.417], [4.553, 0.874, 9.743], [11.647, 13.335, 11.754], [11.684, 13.623, 2.233], [12.117, 2.528, 8.699], [1.346, 13.05, 13.749], [12.096, 6.536, 6.659], [12.231, 2.997, 0.013], [11.682, 4.543, 10.554], [1.928, 2.789, 1.958], [8.444, 4.62, 4.875], [4.791, 8.203, 8.757], [7.733, 1.236, 7.128], [8.453, 12.703, 4.477], [5.138, 7.909, 13.58], [11.628, 10.166, 4.408], [4.965, 4.278, 7.184], [5.987, 5.103, 2.071], [8.787, 5.74, 12.847], [1.525, 9.747, 10.901], [8.597, 2.175, 11.366], [1.75, 2.595, 6.076], [1.814, 12.803, 4.109], [8.458, 9.787, 13.185], [8.731, 9.283, 7.317], [1.326, 5.985, 9.124], [1.486, 9.431, 6.51], [12.235, 3.49, 4.404], [0.704, 6.282, 13.453], [2.048, 9.762, 1.705], [8.809, 2.792, 1.743], [4.737, 1.763, 13.7], [11.347, 7.891, 10.677], [12.082, 9.813, 0.001], [11.065, 6.594, 2.127], [4.549, 11.563, 12.59], [1.785, 2.654, 11.422], [7.784, 11.896, 9.817], [7.684, 9.353, 3.197], [5.217, 4.684, 11.29], [1.745, 13.191, 8.318]]}}, "structure_relaxed_by_dft": {"cubic_cell_side_angstrom": 13.841, "positions_angstrom": {"Ge": [[10.5, 10.311, 11.492], [10.439, 6.485, 4.603], [9.554, 13.085, 8.356], [3.286, 7.19, 10.674], [13.301, 4.639, 2.418], [6.662, 2.902, 9.463], [0.634, 8.871, 13.166], [10.524, 11.768, 6.304], [6.732, 3.705, 13.732], [7.227, 6.561, 11.067], [12.502, 12.552, 13.8], [13.695, 8.637, 8.779], [0.522, 1.777, 13.674], [3.791, 5.979, 0.407], [3.676, 0.322, 2.26], [3.328, 0.224, 6.177], [6.25, 9.175, 11.619], [6.247, 13.245, 8.201], [10.453, 0.815, 10.033], [10.186, 7.49, 8.303], [0.251, 4.878, 11.23], [0.044, 12.095, 6.853], [7.813, 7.147, 1.175], [9.512, 8.736, 4.763], [3.224, 10.863, 8.299], [0.368, 1.399, 4.097], [9.629, 11.377, 2.47], [2.878, 7.326, 2.433], [10.324, 1.339, 0.181]], "Sb": [[6.862, 6.251, 6.541], [2.995, 7.081, 6.543], [6.286, 13.831, 12.2], [3.806, 3.712, 4.472], [4.972, 11.687, 1.437], [9.86, 1.341, 4.205]], "Te": [[5.343, 1.322, 4.087], [7.327, 13.171, 1.091], [12.159, 10.985, 8.549], [12.058, 0.188, 6.083], [8.491, 5.446, 8.79], [1.228, 6.142, 4.07], [4.603, 8.034, 4.411], [5.087, 11.716, 6.421], [4.681, 0.895, 9.679], [12.452, 13.823, 11.45], [11.619, 13.774, 2.279], [11.895, 2.515, 8.604], [1.219, 12.985, 0.083], [12.062, 6.622, 6.693], [12.161, 3.291, 0.165], [11.569, 4.468, 10.509], [1.945, 2.633, 2.014], [8.545, 4.743, 4.782], [4.771, 8.146, 8.552], [8.002, 1.179, 7.317], [8.442, 12.649, 4.563], [5.408, 8.19, 0.18], [11.616, 10.214, 4.223], [5.022, 4.198, 7.061], [5.776, 5.051, 1.982], [8.846, 5.484, 12.884], [1.547, 9.687, 10.846], [8.642, 2.169, 11.396], [1.764, 2.632, 6.137], [2.064, 12.742, 4.19], [8.438, 9.651, 13.125], [8.676, 9.36, 7.177], [1.528, 5.806, 9.157], [1.547, 9.608, 6.528], [12.27, 3.401, 4.497], [0.264, 6.279, 13.502], [1.84, 9.71, 1.537], [8.63, 2.686, 1.72], [4.657, 1.817, 13.74], [11.268, 7.826, 10.689], [12.042, 9.907, 13.758], [11.427, 6.596, 2.212], [4.377, 11.681, 12.532], [1.732, 2.792, 11.588], [7.694, 11.836, 9.866], [7.603, 9.401, 3.179], [5.308, 4.727, 11.302], [1.682, 13.335, 8.406]]}}, "run_times": ["a learned potential's quench at 0.5 K/ps in LAMMPS, 4 melts to a run, 4 runs (400 atoms): 4,372 to 4,573 s each on 4 vCPUs (Intel Xeon).", "a learned potential's quench of 6 small cells in LAMMPS (81 atoms): 304 s on 4 vCPUs (AMD EPYC).", "r²SCAN-D3 relaxation, 6 runs (78 to 83 atoms): 127 to 529 s each on 16 vCPUs (AMD EPYC, Intel Xeon).", "r²SCAN-D3 single point, 6 runs (78 to 83 atoms): 9 to 21 s each on 16 vCPUs (AMD EPYC, Intel Xeon).", "HSE06 single point, 6 runs (78 to 83 atoms): 27 to 77 s each on 16 vCPUs (AMD EPYC, Intel Xeon)."]}